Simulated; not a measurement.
{"film": "amorphous In–Ga–Zn oxide (In:Ga:Zn = 10:1:1)", "defect": "one added Cl", "series": "Added Cl atoms in amorphous In–Ga–Zn oxide (In:Ga:Zn = 10:1:1), from site to site", "method": "Plane-wave PAW DFT in our DFT code, at the one k-point (¼, ¼, ¼) and at the film's own fixed lattice. r²SCAN found the structures, with the middle of a smooth cutoff at 330 eV in the searches and then at 540 eV. HSE06, DD-PBE0 and HISS are single points at those structures, at 510 eV. DD-PBE0 has 1/ε∞ = 0.25 of exact exchange, by the film's calculated ε∞, and HISS is a double range-separated hybrid. An even number of electrons was relaxed without spin, and then tested for a lower magnetic state in r²SCAN, but not in the hybrids. \"HSE06, relaxed\" is no single point, but has each structure converged again in HSE06. At each charge DFT relaxed starting structures about the site. Where a first round of those gave a form of the wanted sort, with an even number of electrons, a learned potential proposed more. The lowest form of that sort was taken, which needn't be the lowest in the cell. Where hops were searched, it then settled, step by step, into any lower minimum that it reaches with its charge kept, either over less than 0.2 eV or, if that minimum is no hop away, by a way no higher than its lowest hop. The film wasn't annealed about it. Only the ion Cl⁻ was searched, between the film's atoms or in the place of an O that it pushes out. The first starts lay within about 3.5 Å of the chosen O, and were followed wherever they relaxed to. A hop moves the defect by over 1.5 Å, or changes which anions are bonded to each other. It keeps its charge all the way, and in r²SCAN has a barrier back of at least 0.15 eV. Ways on which the charge leaves for a band weren't aimed at, and don't count. A move of under 2.5 Å counts only if the ion both loses a metal and gains one. Changing places with an O was hardly searched. A hop may only cross the void that it's in, and leaving that can take several times as much, so the lowest doesn't show how mobile it is. A hop's barrier is r²SCAN's highest saddle over the start, with no zero-point energy or correction for images. Where it has several, those within 0.1 eV of that one were tested too, and some lower ones, as where its prefactor is large. Its rate adds the waiting time over any of them that lengthens the wait by a quarter or more in some method. An untested one may still be the slowest. A rate is along that one way, and counts no time in any minimum but the start. A hop's end may fall further. A single hop may be undone, so these aren't the activation energies of diffusion. Climbing-image nudged elastic bands (NEBs) ran towards the likeliest neighbouring minima. A saddle was sought at each hump, and any that converged was relaxed down both sides, until saddles, or NEBs with no hump, joined the two ends, or a few rounds had run. The lowest hops found are given, with each sort of end in turn. Rates are from harmonic transition-state theory with quantum modes and no thermal expansion, times Skodje and Truhlar's tunnelling factor for a parabolic barrier. A prefactor is one saddle's rate divided by exp(−barrier/kT), so it includes the zero-point energy, which the barrier leaves out. Every method's rate has r²SCAN's prefactor, in which any other mode within 15 cm⁻¹ of zero counts as 15. The modes are the whole cell's, at the lower cutoff. Structures and charges are r²SCAN's. A way that was still unjoined after a few rounds of NEBs was dropped, unless those put it under every joined hop, in which case more were run. In, Ga and Zn count as bonded to O, F or N within 2.65, 2.35 and 2.5 Å, and to Cl within 0.35 more. Two anions are bonded within 2.1 Å, or 2.3 with Cl. A metal's count of O leaves out an added O₂. Its bond to O is broken or made if it passes that length by 0.15 Å on both sides.", "film's_making": "The film is modelled by 7 cubic, periodic and stoichiometric cells of 177 atoms, with no surface and no hydrogen of their own. A learned potential cooled each from a melt, at 30 K/ps from 1,900 to 700 K, at no pressure. Most compositions were cooled more slowly, but those like this one then tend to crystallise. 1 more of this film's cells was dropped for beginning to crystallise. r²SCAN relaxed the cells to zero pressure, though a cube keeps a shear stress of about 1 GPa, and aged them: it put a vacancy (neutral, and +2) or a proton at each O, or a hydride beside each metal atom, relaxed, undid that and relaxed again, and kept any form that was over 0.04 eV lower with no O–O or metal–metal bond. A wider search can still find lower ones. A sputtered or ALD film isn't made so, and its structure may differ.", "known_errors": "At 14 sites of seven such defects in two compositions, r²SCAN's search was repeated with about twice the starts and paths. Two, of F and Cl in an O's place, found lower starts and hadn't ended. Of the others' 14 lowest barriers, eight stayed within 0.05 eV, and six fell, by 3 to 23%, so a lower hop is often missed. Converged again in cells four times as large, in r²SCAN at the lower cutoff, 13 barriers moved by 0.06 eV (root mean square; 4% of their mean), and one of them by about 20%. Another, which moves 26 atoms, didn't converge there. At the same structures, 94 r²SCAN barriers, none of them O₂'s, differed in VASP by 0.05 eV (root mean square; 4% of their mean), and the oxide ion's by 9%. Against the RPA at the same structures, 131 barriers of F, Cl, N₂ and the oxide ion differed by 8% in r²SCAN, 4% in HSE06, 5% in DD-PBE0 and 14% in HISS (root mean squares, over their mean of 1.3 eV). These defects' prefactors weren't tested, and nor was the harmonic approximation.", "lab_check": "We know of no measured barrier or rate that is surely this defect's, so these values are unchecked.", "cell": {"atoms": "In60 Ga6 Zn6 O105", "side_Å": 13.31, "film's_density_g/cm³": 6.57}, "site": "cell 6, site 122, an O that was chosen at random, apart from its cell's others, though its defect then led to a lower form of the cell", "charges": [{"charge": "−1", "start": {"it_is": "a chloride ion", "its_anions": [{"atom": "Cl", "its_metals_(and_how_many_O_each_has)": "In at 2.63 Å (4 O), In at 2.66 Å (5 O)", "Bader_charge_e": -0.68}]}, "search": "21 relaxations at neighbouring places, 38 NEBs and 10 saddles, some of which may be the same", "hops": [{"hop": "Cl moves to another place", "its_move_Å": 3.59, "its_metals": {"kept": "none", "lost": "In2", "gained": "Ga2Zn"}, "saddles_on_the_way": 1, "film's_change": {"furthest_move": "Cl by 3.59 Å", "move_over_0.5_Å": "1 Cl, 5 O, 1 Ga and 1 In", "bonds_broken": "3 In–O and 1 Ga–O", "bonds_made": "4 In–O"}, "saddle": {"its_unstable_mode_moves_most": "O", "its_anions": [{"atom": "Cl", "its_metals_(and_how_many_O_each_has)": "Ga at 2.38 Å (3 O), In at 2.69 Å (5 O)", "Bader_charge_e": -0.67}], "moving_O's_metals": "Ga at 1.85 Å (4 O), Zn at 1.93 Å (4 O), In at 2.58 Å (5 O)", "atoms_within_3.5_Å_of_the_moving_O_xyz": "O 0.00 0.00 0.00; Ga 1.15 1.19 0.82; Zn -1.86 0.54 -0.07; Ga 0.77 -0.36 -2.30; In -0.61 -0.64 2.42; O 0.24 -2.08 -1.86; O 1.46 0.01 2.40; Cl 1.19 1.93 -1.79; O -2.45 -0.14 1.71; O 0.28 2.71 1.29; O 2.93 1.19 0.44; O -2.92 -1.07 -0.80; O -0.95 -3.14 0.67; In -1.69 -2.74 -1.27", "imaginary_wavenumber_cm⁻¹": 169}, "end": {"it_is": "a chloride ion", "its_anions": [{"atom": "Cl", "its_metals_(and_how_many_O_each_has)": "Ga at 2.19 Å (3 O), Zn at 2.55 Å (4 O), Ga at 2.69 Å (5 O)", "Bader_charge_e": -0.63}]}, "end_over_the_start_eV": {"r²SCAN": 1.5, "HSE06": 1.42, "DD-PBE0": 1.41, "HISS": 1.33, "HSE06, relaxed": 1.41}, "barrier_eV": {"r²SCAN": 2.5, "HSE06": 2.54, "DD-PBE0": 2.54, "HISS": 2.6, "HSE06, relaxed": 2.52}, "barrier's_range_across_methods": {"eV": 0.11, "percent_of_their_mean": 4}, "zero-point_change_eV": -0.01, "rates": {"100 °C": {"prefactor_THz": 160.0, "log10_of_the_rate_per_second": {"r²SCAN": -19.5, "HSE06": -20.1, "DD-PBE0": -20.1, "HISS": -21.0, "HSE06, relaxed": -19.8}, "range_in_decades": 1.4}, "250 °C": {"prefactor_THz": 170.0, "log10_of_the_rate_per_second": {"r²SCAN": -9.8, "HSE06": -10.2, "DD-PBE0": -10.2, "HISS": -10.9, "HSE06, relaxed": -10.0}, "range_in_decades": 1.0}, "400 °C": {"prefactor_THz": 170.0, "log10_of_the_rate_per_second": {"r²SCAN": -4.5, "HSE06": -4.8, "DD-PBE0": -4.8, "HISS": -5.3, "HSE06, relaxed": -4.6}, "range_in_decades": 0.8}}}, {"hop": "Cl moves to another place", "its_move_Å": 3.33, "its_metals": {"kept": "In", "lost": "In", "gained": "In2"}, "saddles_on_the_way": 2, "film's_change": {"furthest_move": "Cl by 3.33 Å", "move_over_0.5_Å": "1 Cl, 13 O, 6 In and 1 Zn", "bonds_broken": "10 In–O and 1 Zn–O", "bonds_made": "8 In–O and 2 Zn–O"}, "saddle": {"its_unstable_mode_moves_most": "Cl", "its_anions": [{"atom": "Cl", "its_metals_(and_how_many_O_each_has)": "Zn at 2.46 Å (4 O), In at 2.52 Å (4 O), In at 2.79 Å (5 O), In at 2.89 Å (5 O)", "Bader_charge_e": -0.66}], "atoms_within_3.5_Å_of_the_moving_Cl_xyz": "Cl 0.00 0.00 0.00; Zn -2.12 -0.14 -1.23; In -1.45 -0.02 2.06; O -0.41 -0.11 -2.68; O 2.43 -0.55 1.10; In -0.11 1.89 -2.05; O 0.23 0.98 2.69; In 0.86 -1.75 -2.13; O -3.00 -0.09 0.53; In 3.08 0.78 -0.37; O 2.66 -0.77 -1.72; O -0.82 -2.79 1.53; O -2.23 1.85 -1.63; O 1.98 2.17 -1.58", "imaginary_wavenumber_cm⁻¹": 44}, "end": {"it_is": "a chloride ion", "its_anions": [{"atom": "Cl", "its_metals_(and_how_many_O_each_has)": "In at 2.52 Å (5 O), In at 2.63 Å (5 O), In at 2.76 Å (4 O)", "Bader_charge_e": -0.68}]}, "end_over_the_start_eV": {"r²SCAN": 1.03, "HSE06": 1.15, "DD-PBE0": 1.15, "HISS": 1.31}, "barrier_eV": {"r²SCAN": 2.51, "HSE06": 2.48, "DD-PBE0": 2.48, "HISS": 2.49, "HSE06, relaxed": 2.47}, "barrier's_range_across_methods": {"eV": 0.03, "percent_of_their_mean": 1}, "zero-point_change_eV": -0.01, "rates": {"100 °C": {"prefactor_THz": 45.0, "log10_of_the_rate_per_second": {"r²SCAN": -20.2, "HSE06": -19.8, "DD-PBE0": -19.8, "HISS": -20.0, "HSE06, relaxed": -19.7}, "range_in_decades": 0.4}, "250 °C": {"prefactor_THz": 48.0, "log10_of_the_rate_per_second": {"r²SCAN": -10.5, "HSE06": -10.2, "DD-PBE0": -10.2, "HISS": -10.3, "HSE06, relaxed": -10.1}, "range_in_decades": 0.3}, "400 °C": {"prefactor_THz": 50.0, "log10_of_the_rate_per_second": {"r²SCAN": -5.1, "HSE06": -4.8, "DD-PBE0": -4.9, "HISS": -4.9, "HSE06, relaxed": -4.8}, "range_in_decades": 0.2}}, "notes": ["At the end, relaxing in HSE06 led to another structure, with a move of 0.5 Å, so that has no value.", "Much of the cell rearranges on the way, so its barrier and prefactor may depend strongly on the cell's size."]}]}], "note_on_the_runs": "A run of rough relaxations has up to four, with the time of all and the steps of the longest.", "run_times": ["rough r²SCAN relaxations of a search, in our DFT code, 36 runs (178 atoms): 213 to 2,006 s each on 4 vCPUs (AMD EPYC, AMD EPYC 9755, Intel Xeon).", "rough r²SCAN bands, with their saddles and descents, in our DFT code, 144 runs (178 atoms): 184 to 8,954 s each on 4 vCPUs (AMD EPYC, AMD EPYC 9755, Intel Xeon).", "r²SCAN saddle search and single point, in our DFT code, 2 runs (178 atoms): 264 to 295 s each on 8 vCPUs (AMD EPYC, Intel Xeon).", "single points in HSE06, DD-PBE0, HISS, with the search for lower states, in our DFT code, 4 runs (178 atoms): 45 to 66 s each on one H100.", "HSE06 saddle search and single point, in our DFT code, 2 runs (178 atoms): 42 to 53 s each on one H100.", "r²SCAN relaxation and single point, in our DFT code, 2 runs (178 atoms): 208 s each on 8 vCPUs (AMD EPYC).", "HSE06 relaxation and single point, in our DFT code, 2 runs (178 atoms): 37 to 44 s each on one H100.", "the whole cell's rough r²SCAN force constants, by finite differences, in our DFT code, 3 runs (178 atoms): 245 to 264 s each on one H100."]}